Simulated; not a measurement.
{"series": "Paramagnetic pairs with a vacancy of Ga in zinc-blende GaAs, at the charge -1", "what_changes": "its partner (a small v is a vacancy)", "about": "These values are gathered from the members' own records, and the series may have further members that aren't given here. A pair of members is compared in the methods that have both. The methods disagree on it if two put it in opposite orders, each by more than any stated margin, and it's otherwise too close to tell if one is within that margin. Signs are counted likewise. A percentage is null where the mean size is within the margin. Agreement between methods doesn't show that they're right.", "quantities": [{"quantity": "the principal hyperfine coupling of ⁷⁵As, for the shell and along the axis where it's largest in HSE06, in MHz", "methods_and_checks": ["These are calculated by DFT in VASP, in HSE06, a dielectric-dependent PBE0, r²SCAN and PBEsol, all at HSE06's static structure, with no spin–orbit coupling. Even in the hybrids, a small isotropic part can be off by tens of per cent or more for that reason, as each record's tests on radicals show. Each cell has one k-point. For the same spin density a coupling goes as 1/S. Against measured couplings, HSE06's median error in size was 7% for nuclei other than transition-metal guests' own, which passed our check, and 39% for those, which missed it: d³ and d⁵ ions were too small, and the d⁷ and d⁸ ions of Co, Ni and Cu too large."], "members": [{"member": "B_Ga, S = 1", "note": "In PBEsol this coupling differs between the one k-point and a mesh by 15% of the larger.", "HSE06": 347.0, "DD-PBE0": 282.0, "r²SCAN": 310.0, "PBEsol": 241.0}, {"member": "Be_Ga, S = 3/2", "note": "another state is close", "HSE06": 230.0, "DD-PBE0": 186.0, "r²SCAN": 207.0, "PBEsol": 161.0}, {"member": "H_i, S = 1/2", "note": "its own record has a further note. The energy changes little in HSE06 as the spin is shared otherwise among its atoms, so a real centre may share it otherwise, or show an average. In PBEsol this coupling differs between the one k-point and a mesh by 11% of the larger.", "HSE06": 629.0, "DD-PBE0": 484.0, "r²SCAN": 549.0, "PBEsol": 402.0}, {"member": "N_As, S = 1", "note": "another state is close. In PBEsol this coupling differs between the one k-point and a mesh by 27% of the larger.", "HSE06": 362.0, "DD-PBE0": 266.0, "r²SCAN": 299.0, "PBEsol": 166.0}, {"member": "O_As, S = 1/2", "note": "its own record has a further note. The energy changes little in HSE06 as the spin is shared otherwise among its atoms, so a real centre may share it otherwise, or show an average.", "HSE06": 692.0, "DD-PBE0": 548.0, "r²SCAN": 616.0, "PBEsol": 462.0}, {"member": "S_As, S = 1/2", "note": "its own record has a further note. The energy changes little in HSE06 as the spin is shared otherwise among its atoms, so a real centre may share it otherwise, or show an average.", "HSE06": 699.0, "DD-PBE0": 552.0, "r²SCAN": 623.0, "PBEsol": 463.0}, {"member": "Se_As, S = 1/2", "note": "its own record has a further note. The energy changes little in HSE06 as the spin is shared otherwise among its atoms, so a real centre may share it otherwise, or show an average.", "HSE06": 685.0, "DD-PBE0": 541.0, "r²SCAN": 613.0, "PBEsol": 458.0}, {"member": "Si_As, S = 1/2", "note": "its own record has a further note; never the lowest charge. Another structure, with the spin shared otherwise, is lower in HSE06 at this one k-point, though perhaps not on a mesh.", "HSE06": 696.0, "DD-PBE0": 591.0, "r²SCAN": 654.0}, {"member": "Si_Ga, S = 1/2", "note": "In PBEsol this coupling differs between the one k-point and a mesh by 19% of the larger.", "HSE06": 741.0, "DD-PBE0": 576.0, "r²SCAN": 640.0, "PBEsol": 484.0}, {"member": "Sn_Ga, S = 1/2", "note": "its one k-point may be rough; its spin is spread widely. In PBEsol this coupling differs between the one k-point and a mesh by 22% of the larger.", "HSE06": 710.0, "DD-PBE0": 549.0, "r²SCAN": 608.0, "PBEsol": 460.0}, {"member": "Te_As, S = 1/2", "note": "its one k-point may be rough. In PBEsol this coupling differs between the one k-point and a mesh by 22% of the larger.", "HSE06": 683.0, "DD-PBE0": 527.0, "r²SCAN": 591.0, "PBEsol": 443.0}, {"member": "v_As, S = 1/2", "note": "its own record has a further note; never the lowest charge. Another structure, with the spin shared otherwise, is about as low in HSE06.", "HSE06": 105.0, "DD-PBE0": 88.9, "r²SCAN": 108.0, "PBEsol": 76.3}]}, {"quantity": "the principal hyperfine coupling of ⁶⁹Ga, for the shell and along the axis where it's largest in HSE06, in MHz", "methods_and_checks": ["These are calculated by DFT in VASP, in HSE06, a dielectric-dependent PBE0, r²SCAN and PBEsol, all at HSE06's static structure, with no spin–orbit coupling. Even in the hybrids, a small isotropic part can be off by tens of per cent or more for that reason, as each record's tests on radicals show. Each cell has one k-point. For the same spin density a coupling goes as 1/S. Against measured couplings, HSE06's median error in size was 7% for nuclei other than transition-metal guests' own, which passed our check, and 39% for those, which missed it: d³ and d⁵ ions were too small, and the d⁷ and d⁸ ions of Co, Ni and Cu too large."], "members": [{"member": "B_Ga, S = 1", "note": "In PBEsol this coupling differs between the one k-point and a mesh by 14% of the larger.", "HSE06": -21.4, "DD-PBE0": -12.4, "r²SCAN": -14.2, "PBEsol": -5.28}, {"member": "Be_Ga, S = 3/2", "note": "another state is close. In PBEsol this coupling differs between the one k-point and a mesh by 15% of the larger.", "HSE06": 28.4, "DD-PBE0": 29.6, "r²SCAN": 30.6, "PBEsol": 31.4}, {"member": "H_i, S = 1/2", "note": "its own record has a further note. The energy changes little in HSE06 as the spin is shared otherwise among its atoms, so a real centre may share it otherwise, or show an average. In PBEsol this coupling differs between the one k-point and a mesh by 10% of the larger.", "HSE06": -60.7, "DD-PBE0": -44.3, "PBEsol": -27.4}, {"member": "N_As, S = 1", "note": "another state is close", "HSE06": -26.9, "DD-PBE0": -19.9, "r²SCAN": -21.2, "PBEsol": -11.8}, {"member": "O_As, S = 1/2", "note": "its own record has a further note. The energy changes little in HSE06 as the spin is shared otherwise among its atoms, so a real centre may share it otherwise, or show an average.", "HSE06": 63.2, "DD-PBE0": 59.0, "r²SCAN": 63.6, "PBEsol": 56.6}, {"member": "S_As, S = 1/2", "note": "its own record has a further note. The energy changes little in HSE06 as the spin is shared otherwise among its atoms, so a real centre may share it otherwise, or show an average.", "HSE06": 60.7, "DD-PBE0": 56.1, "r²SCAN": 60.6, "PBEsol": 53.6}, {"member": "Se_As, S = 1/2", "note": "its own record has a further note. The energy changes little in HSE06 as the spin is shared otherwise among its atoms, so a real centre may share it otherwise, or show an average.", "HSE06": -58.1, "DD-PBE0": -42.5, "r²SCAN": -43.8, "PBEsol": -25.8}, {"member": "Si_As, S = 1/2", "note": "its own record has a further note; never the lowest charge. Another structure, with the spin shared otherwise, is lower in HSE06 at this one k-point, though perhaps not on a mesh. In PBEsol this coupling differs between the one k-point and a mesh by 25% of the larger.", "HSE06": 72.4, "DD-PBE0": 73.4, "r²SCAN": 76.0}, {"member": "Si_Ga, S = 1/2", "note": "In PBEsol this coupling differs between the one k-point and a mesh by 28% of the larger.", "HSE06": 59.9, "DD-PBE0": 55.6, "r²SCAN": 58.9, "PBEsol": 55.3}, {"member": "Sn_Ga, S = 1/2", "note": "its one k-point may be rough; its spin is spread widely. In PBEsol this coupling differs between the one k-point and a mesh by 17% of the larger.", "HSE06": -48.6, "DD-PBE0": -32.3, "r²SCAN": -35.4, "PBEsol": -17.0}, {"member": "Te_As, S = 1/2", "note": "its one k-point may be rough. In PBEsol this coupling differs between the one k-point and a mesh by 18% of the larger.", "HSE06": -52.6, "DD-PBE0": -36.1, "r²SCAN": -39.0, "PBEsol": -20.9}, {"member": "v_As, S = 1/2", "note": "its own record has a further note; never the lowest charge. Another structure, with the spin shared otherwise, is about as low in HSE06.", "HSE06": 1284.0, "DD-PBE0": 1094.0, "r²SCAN": 1198.0, "PBEsol": 929.0}]}]}